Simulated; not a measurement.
{"series": "Local modes of F_Te–v_Cd in zinc-blende CdTe, by charge", "what_changes": "the charge", "about": "These values are gathered from the members' own records, and the series may have further members that aren't given here. A pair of members is compared in the methods that have both. The methods disagree on it if two put it in opposite orders, each by more than any stated margin, and it's otherwise too close to tell if one is within that margin. Signs are counted likewise. A percentage is null where the mean size is within the margin. Agreement between methods doesn't show that they're right.", "quantities": [{"quantity": "the harmonic wavenumber of the highest local vibrational mode of the defect's light atoms and their neighbours, in cm⁻¹", "methods_and_checks": ["Plane-wave PAW DFT in VASP, by finite displacements, in cells of 64 to 224 sites. Each method relaxes the defect itself, on one fixed lattice. A mode counts as local only outside the host's phonon bands, so a defect with none may still vibrate faster than one whose mode lies in a gap between them. Another method's value is for the mode that is highest in r²SCAN, though it may not be that method's own highest. It's r²SCAN's value times their ratio, which may be from a smaller cell or fewer k-points. A small v is a vacancy. For modes of heavier atoms, r²SCAN passed a check against 45 measured lines in semiconductors, with none in an oxide. It found no mode for one. Its harmonic values of the rest were 2.0% off on average and 9% at worst, and its changes between defects in one host were 8% off, with the right sign in 269 of the 270 that were over 3%. HSE06 was about 2% off, and PBEsol and RPBE 3 to 4% too low."], "members": [{"member": "-1", "note": "In r²SCAN it lies 119% above the host's phonon bands. The light atom with the largest share is F (94%), which is nearest to Cd at 2.21 Å and Cd at 2.21 Å.", "r²SCAN": 347.0, "HSE06": 330.0, "PBEsol": 326.0, "RPBE": 286.0}, {"member": "+1", "note": "In r²SCAN it lies 129% above the host's phonon bands. The light atom with the largest share is F (94%), which is nearest to Cd at 2.19 Å and Cd at 2.19 Å. Its form may be metastable in r²SCAN.", "r²SCAN": 362.0, "HSE06": 347.0, "PBEsol": 342.0, "RPBE": 297.0}], "agreement": {"margin": 10.0, "all methods": {"on_each_member's_sign": {"agree": 2, "disagree": 0}, "on_each_pair's_order": {"agree": 1, "disagree": 0}}, "HSE06 against r²SCAN": {"on_each_member's_sign": {"agree": 2, "disagree": 0}, "on_each_pair's_order": {"agree": 1, "disagree": 0}, "mean_difference": -16.0, "mean_absolute_difference_as_percent_of_the_mean_size": 4.5, "mean_absolute_difference_in_changes_between_members_as_percent_of_their_mean_size": 13.3}, "PBEsol against r²SCAN": {"on_each_member's_sign": {"agree": 2, "disagree": 0}, "on_each_pair's_order": {"agree": 1, "disagree": 0}, "mean_difference": -20.5, "mean_absolute_difference_as_percent_of_the_mean_size": 5.8, "mean_absolute_difference_in_changes_between_members_as_percent_of_their_mean_size": 6.7}, "RPBE against r²SCAN": {"on_each_member's_sign": {"agree": 2, "disagree": 0}, "on_each_pair's_order": {"agree": 1, "disagree": 0}, "mean_difference": -63.0, "mean_absolute_difference_as_percent_of_the_mean_size": 17.8, "mean_absolute_difference_in_changes_between_members_as_percent_of_their_mean_size": 26.7}}}]}